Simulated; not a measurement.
{"series": "The size of Y on a site of Al in crystals with a gap, at the charge +1", "what_changes": "the host", "about": "These values are gathered from the members' own records, and the series may have further members that aren't given here. A pair of members is compared in the methods that have both. The methods disagree on it if two put it in opposite orders, each by more than any stated margin, and it's otherwise too close to tell if one is within that margin. Signs are counted likewise. A percentage is null where the mean size is within the margin. Agreement between methods doesn't show that they're right.", "quantities": [{"quantity": "the relaxation volume with the Fermi level tied to the conduction band's edge, in Å³", "methods_and_checks": ["Plane-wave PAW DFT, from supercells' stresses, with each method on its own lattice. Against measurements, and as a share of their mean size, HSE06 missed the volumes of 12 dopants in Si, Ge, GaAs and diamond by 20% on average, the pressure shifts of 16 levels in Si, Ge, GaAs and InP by 19%, and the traceless dipoles of 6 defects in Si and diamond by 26%, with every clear sign right. Most of those levels' shifts are largely the band's own. No other host was checked, and so no oxide or nitride."], "members": [{"member": "wurtzite AlN", "HSE06": 19.2, "DD-r²SCAN": 19.4, "HSEsol": 18.7}, {"member": "α-Al2O3", "HSE06": 22.5, "DD-r²SCAN": 22.4, "HSEsol": 21.5}], "agreement": {"margin": 0.7, "all methods": {"on_each_member's_sign": {"agree": 2, "disagree": 0}, "on_each_pair's_order": {"agree": 1, "disagree": 0}}, "DD-r²SCAN against HSE06": {"on_each_member's_sign": {"agree": 2, "disagree": 0}, "on_each_pair's_order": {"agree": 1, "disagree": 0}, "mean_difference": 0.05, "mean_absolute_difference_as_percent_of_the_mean_size": 0.7, "mean_absolute_difference_in_changes_between_members_as_percent_of_their_mean_size": 9.1}, "HSEsol against HSE06": {"on_each_member's_sign": {"agree": 2, "disagree": 0}, "on_each_pair's_order": {"agree": 1, "disagree": 0}, "mean_difference": -0.75, "mean_absolute_difference_as_percent_of_the_mean_size": 3.6, "mean_absolute_difference_in_changes_between_members_as_percent_of_their_mean_size": 15.2}}}]}